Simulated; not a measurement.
{"material": "P-6m2 TaN(10-10) on P-42₁m AgYTe₂(001)", "family": "metals on semiconductors and insulators", "design": {"substrate": "AgYTe2", "film": "TaN P-6m2", "fit": 1}, "method": "One abrupt interface between two stoichiometric slabs in vacuum, at 0 K, with the film strained to the substrate. Indices are on the axes of each space group's standard setting. Each crystal was relaxed beforehand in r²SCAN+rVV10 in VASP. The learned potential PET-MAD ranked its faces and endings, and with D3 chose the arrangement, and but for magnetic metals and some other magnets set the film's thinning and inner displacements and each slab's far face, which DFT holds as they are. r²SCAN+rVV10 in our DFT code (PAW, 480 eV, dipole correction) relaxed up to 6 Å on each side of the interface, and the same atoms of each slab alone, for up to three pairs of endings. The values are those of the pair with the highest work of separation less the cost of its two cuts, which is the potential's less what the bare slabs gain in DFT. Band edges are those of the unstrained bulk crystals in HSE06, plus any spin–orbit shift from r²SCAN in VASP, lined up by the atoms' potentials in each slab's middle, and followed to the interface along any field there.", "check_against_measurements": {"summary": "The barriers were compared with published measurements on 249 pairs, whatever face was measured and with a pair's two barriers related by its measured gap, and were 0.45 eV off for electrons and 0.53 for holes (root mean square), with the largest misses on wide gaps. Their differences between two substrates under one metal beat predicting none, though for electrons only narrowly without the gaps of over 5 eV, but those between two metals on one substrate didn't: they were 0.44 eV off against 0.38, though 70% of those measured at 0.2 eV or more had the right sign. The works were compared with those of 62 pairs, mostly from liquid drops on ceramics or glass and then raised by 28% (the median by which the solid metals' calculated surface energies exceed their liquids' measured surface tensions), and were 0.76 J/m² too high on average, most of all on nitrides, SiC and diamond, and their differences were worse than predicting none (1.04 against 0.54 J/m²). The dipole is unchecked. Where two metals' barriers were calculated to differ by 0.65 eV or more, the measured difference was typically a third of that, so a ranking of metals is the calculation's, and may not hold in real contacts. The 25 electron barriers that were calculated at 0.6 eV or less, with 1.5 eV or more for holes, were 0.5 eV too low on average. About a fifth of the library was added after this comparison: most of its magnets, ordered alloys and semimetals, every crystal of over 24 atoms, and those with Pr, Nd or a noble gas. Eleven electron barriers with those metals, seven of them Cr's, were then 0.77 eV off, or 0.43 without Cr on BN, which was 2.2 eV too low. Three more were stopped unfinished.", "properties": {"electron barrier": {"bar": "missed, with an error in a change of substrate of 0.63 eV, against a bar of 0.40 and 1.31 for predicting no change", "least_change_taken_as_resolved": "0.65 eV"}, "hole barrier": {"bar": "missed, with an error in a change of substrate of 0.80 eV, against a bar of 0.40 and 1.71 for predicting no change", "least_change_taken_as_resolved": "0.8 eV"}}, "failed": {"a barrier's change between two metals on one substrate": "an error of 0.44 eV, against a bar of 0.40 and 0.38 for predicting no change", "work of separation": "an error in a change of 1.04 J/m², against a bar of 0.45 and 0.54 for predicting no change"}}, "known_limit": "Against measurements of liquid metals on crystals with a gap, this method's works of separation did worse than predicting no change. They are those of ideal, clean faces, and can be many times the measured ones, above all on diamond, SiC and nitrides.", "warnings": ["Nothing tests how far the two crystals would react in time, or whether this interface could be grown. Other faces, endings or oxygen contents can give very different values."], "caution": "Some of these results are doubtful; see the notes after them.", "substrate": {"formula": "AgYTe2", "space_group": "P-42_1m", "lattice_lengths_A": [7.124, 7.124, 4.634], "face": "(001)", "cells_in_the_ending": 1, "outer_planes_before_relaxing": "Te₂, Y at 0.4 Å, Ag₂ at 1.3 Å, Y at 2.3 Å", "on_the_relaxed_bare_face": "each element's outermost atom lies at a depth of 0.0 Å for Te, 0.9 Å for Y and 1.4 Å for Ag", "hse06_gap_eV": 1.44, "r2scan_rvv10_gap_without_spin_orbit_coupling_eV": 1.08, "spin_orbit_coupling_included": true, "bare_ionisation_energy_eV": 5.11, "bare_electron_affinity_eV": 3.67}, "film": {"formula": "TaN", "space_group": "P-6m2", "lattice_lengths_A": [2.931, 2.931, 2.881], "face": "(10-10)", "cells_in_the_ending": 1, "outer_planes_before_relaxing": "N, Ta at 0.8 Å, N at 2.5 Å", "on_the_relaxed_bare_face": "each element's outermost atom lies at a depth of 0.0 Å for N and 0.7 Å for Ta", "note": "The lattice lengths are the unstrained crystal's, and the bare levels the strained film's.", "bare_work_function_eV": 5.51}, "fit": "13 cells of TaN(10-10) on 2 of AgYTe₂(001), with [2-429] along [110], in 101.5 Å² and 210 atoms; the film is strained by −3.0% and −4.6% in the plane and +1.8% along its normal", "values": {"electron_barrier_eV": 1.24, "hole_barrier_eV": 0.2, "work_of_separation_J_per_m2": 0.34, "shortest_distance_across_A": 2.57, "interface_dipole_eV": 0.6}, "standard_errors": {"electron_barrier_eV": 0.2, "hole_barrier_eV": 0.2, "interface_dipole_eV": 0.2}, "definitions": {"electron_barrier_eV": "The substrate's conduction edge less the Fermi level.", "hole_barrier_eV": "The Fermi level less the substrate's valence edge.", "work_of_separation_J_per_m2": "The energy to part the interface into two relaxed slabs, with the film still strained.", "shortest_distance_across_A": "The shortest distance between an atom of the substrate and one of the film.", "interface_dipole_eV": "How far joining raises the film's levels against the substrate's, from where a common vacuum level puts them.", "standard_errors": "Rough allowances for tied endings, a field in a slab, charge in r²SCAN's bands or a semimetal's gap on the k-mesh. They aren't statistical, and leave out the method's own error."}, "search": ["the learned potential PET-MAD, with D3's dispersion, relaxed 32 placings, and has a work of separation of 0.46 J/m² for this one", "AgYTe₂ ends, before relaxing and in one cell of its face, in Te₂, Y at 0.4 Å, Ag₂ at 1.3 Å, Y at 2.3 Å", "TaN ends, before relaxing and in one cell of its face, in N, Ta at 0.8 Å, N at 2.5 Å"], "other_endings": [], "bonding": "shortest distance across 2.57 Å (N–Y, the film's atom first); contacts within 1.17 times their covalent radii and 0.7 Å of both atoms' shortest: N–Y 3.9 per nm² at 2.57–2.85 Å, Ta–Te 3.0 per nm² at 3.15–3.50 Å", "structure": {"cell_A": [[7.124, 7.124, 0.0], [-7.124, 7.124, 0.0], [0.0, 0.0, 48.0]], "symbols": "Te Te Y Ag Ag Y Te Te Te Te Y Ag Ag Y Te Te Te Te Y Ag Ag Y Te Te Te Te Y Ag Ag Y Te Te Te Te Y Ag Ag Y Te Te Te Te Y Ag Ag Y Te Te Te Te Y Ag Ag Y Te Te Te Te Y Ag Ag Y Te Te Te Te Y Ag Ag Y Te Te Te Te Y Ag Ag Y Te Te Ta N Ta N Ta N Ta N Ta N Ta N Ta N Ta N Ta N Ta N Ta N Ta N Ta N Ta N Ta N Ta N Ta N Ta N Ta N Ta N Ta N Ta N Ta N Ta N Ta N Ta N Ta N Ta N Ta N Ta N Ta N Ta N Ta N Ta N Ta N Ta N Ta N Ta N Ta N Ta N Ta N Ta N Ta N Ta N Ta N Ta N Ta N Ta N Ta N Ta N Ta N Ta N Ta N Ta N Ta N Ta N Ta N Ta N Ta N Ta N Ta N Ta N Ta N Ta N Ta N", "substrate_atoms": 80, "positions_from_the_learned_potential_A": [[-5.11, 8.68, 6.69], [5.11, 5.59, 6.68], [-0.0, 3.57, 7.54], [0.0, 0.0, 8.05], [3.56, 3.57, 8.04], [-3.56, 7.13, 8.85], [1.51, 5.08, 9.51], [-1.52, 9.18, 9.51], [-5.0, 8.57, 11.38], [5.0, 5.68, 11.38], [-0.0, 3.56, 11.77], [0.0, 0.0, 12.7], [3.56, 3.56, 12.7], [-3.56, 7.12, 13.64], [1.44, 5.0, 14.03], [-1.44, 9.24, 14.03], [-5.0, 8.57, 16.01], [5.0, 5.68, 16.01], [-0.0, 3.56, 16.4], [0.0, 0.0, 17.34], [3.56, 3.56, 17.34], [-3.56, 7.12, 18.28], [1.44, 5.0, 18.66], [-1.44, 9.24, 18.66], [-5.0, 8.57, 20.65], [5.0, 5.68, 20.65], [-0.0, 3.56, 21.03], [0.0, 0.0, 21.97], [3.56, 3.56, 21.97], [-3.56, 7.12, 22.91], [1.45, 5.01, 23.23], [-1.46, 9.24, 23.22], [-4.93, 8.57, 25.36], [4.95, 5.74, 25.4], [-0.04, 3.55, 25.54], [-0.02, 0.12, 26.46], [-3.43, 10.64, 26.58], [-3.53, 7.17, 27.91], [1.49, 4.88, 27.69], [-1.28, 9.09, 27.58], [2.02, 8.68, 6.69], [-2.01, 5.59, 6.68], [-0.0, 10.69, 7.54], [0.0, 7.13, 8.05], [-3.56, 3.57, 8.04], [3.56, 7.13, 8.85], [1.51, 12.2, 9.51], [-1.52, 2.05, 9.51], [2.12, 8.57, 11.38], [-2.12, 5.68, 11.38], [-0.0, 10.69, 11.77], [-0.0, 7.12, 12.7], [3.56, 10.69, 12.7], [3.56, 7.12, 13.64], [1.44, 12.13, 14.03], [-1.44, 2.12, 14.03], [2.12, 8.57, 16.01], [-2.12, 5.68, 16.01], [-0.0, 10.69, 16.4], [-0.0, 7.12, 17.34], [3.56, 10.69, 17.34], [3.56, 7.12, 18.28], [1.44, 12.13, 18.66], [-1.44, 2.12, 18.66], [2.12, 8.57, 20.65], [-2.12, 5.68, 20.65], [-0.0, 10.69, 21.03], [-0.0, 7.12, 21.97], [3.56, 10.69, 21.97], [3.56, 7.12, 22.91], [1.46, 12.15, 23.2], [-1.45, 2.1, 23.22], [2.16, 8.49, 25.33], [-2.16, 5.75, 25.33], [0.01, 10.7, 25.52], [0.1, 6.94, 26.43], [3.53, 10.7, 26.38], [3.49, 7.1, 27.87], [1.48, 12.23, 27.51], [-1.56, 2.17, 27.65], [4.21, 4.34, 41.32], [3.12, 5.99, 40.42], [2.84, 4.62, 38.72], [1.75, 6.26, 37.85], [4.21, 4.35, 36.15], [3.11, 5.99, 35.27], [2.83, 4.62, 33.55], [1.74, 6.25, 32.67], [1.47, 4.9, 30.81], [3.17, 6.05, 30.14], [2.02, 7.63, 41.32], [0.92, 9.28, 40.42], [0.65, 7.91, 38.72], [-0.44, 9.55, 37.85], [2.02, 7.63, 36.15], [0.92, 9.28, 35.27], [0.65, 7.9, 33.55], [-0.45, 9.55, 32.7], [-0.73, 8.19, 30.87], [0.92, 9.29, 30.29], [4.76, 7.08, 41.32], [3.66, 8.73, 40.42], [3.39, 7.36, 38.72], [2.3, 9.0, 37.85], [4.76, 7.09, 36.15], [3.66, 8.73, 35.27], [3.39, 7.36, 33.56], [2.3, 9.0, 32.7], [2.0, 7.64, 30.96], [3.63, 8.67, 30.17], [-0.17, 10.92, 41.32], [-1.27, 12.56, 40.42], [-1.54, 11.19, 38.72], [4.49, 5.71, 37.85], [-0.17, 10.92, 36.15], [-1.27, 12.57, 35.27], [-1.55, 11.2, 33.57], [4.48, 5.72, 32.7], [4.22, 4.36, 30.94], [-1.26, 12.57, 30.27], [2.57, 10.37, 41.32], [1.47, 12.02, 40.42], [1.2, 10.65, 38.72], [0.1, 12.29, 37.85], [2.57, 10.37, 36.15], [1.47, 12.02, 35.27], [1.2, 10.64, 33.57], [0.1, 12.29, 32.72], [-0.18, 10.92, 30.97], [1.48, 11.99, 30.36], [-1.82, 2.7, 41.32], [-2.91, 4.34, 40.42], [3.94, 10.1, 38.72], [-4.28, 4.62, 37.85], [-1.82, 2.7, 36.15], [-2.92, 4.35, 35.27], [3.94, 10.1, 33.56], [-4.28, 4.61, 32.72], [2.57, 10.36, 30.94], [-2.93, 4.36, 30.25], [0.92, 2.15, 41.32], [-0.17, 3.79, 40.42], [-0.44, 2.43, 38.72], [-1.54, 4.07, 37.85], [0.92, 2.15, 36.15], [-0.17, 3.8, 35.27], [-0.45, 2.43, 33.55], [-1.54, 4.07, 32.68], [-1.81, 2.69, 30.83], [-0.17, 3.79, 30.29], [0.38, 13.66, 41.32], [-0.72, 1.05, 40.42], [6.13, 6.81, 38.72], [5.04, 8.45, 37.85], [0.38, 13.66, 36.15], [-0.72, 1.06, 35.27], [6.13, 6.82, 33.57], [5.03, 8.47, 32.69], [4.79, 7.09, 30.99], [-0.69, 1.03, 30.31], [-4.01, 5.99, 41.32], [-5.1, 7.63, 40.42], [-5.38, 6.26, 38.72], [0.65, 0.78, 37.85], [-4.01, 5.99, 36.15], [-5.11, 7.63, 35.27], [-5.38, 6.26, 33.57], [0.66, 0.78, 32.69], [0.38, 13.66, 30.93], [-5.06, 7.62, 30.17], [-1.27, 5.44, 41.32], [-2.36, 7.08, 40.42], [-2.64, 5.71, 38.72], [-3.73, 7.36, 37.85], [-1.27, 5.44, 36.15], [-2.37, 7.09, 35.27], [-2.63, 5.71, 33.56], [-3.73, 7.36, 32.7], [-4.02, 5.97, 30.99], [-2.43, 7.08, 30.13], [1.47, 4.89, 41.32], [0.38, 6.53, 40.42], [0.1, 5.17, 38.72], [-0.99, 6.81, 37.85], [1.47, 4.89, 36.15], [0.37, 6.54, 35.27], [0.1, 5.17, 33.54], [-1.0, 6.82, 32.67], [-1.27, 5.44, 30.93], [0.35, 6.55, 30.25], [-3.46, 8.73, 41.32], [2.57, 3.25, 40.42], [-4.83, 9.0, 38.72], [1.2, 3.52, 37.85], [-3.46, 8.73, 36.15], [2.57, 3.25, 35.27], [-4.83, 9.0, 33.56], [1.2, 3.52, 32.68], [0.93, 2.16, 30.94], [2.59, 3.23, 30.27], [-0.72, 8.18, 41.32], [-1.82, 9.82, 40.42], [-2.09, 8.45, 38.72], [-3.18, 10.1, 37.85], [-0.72, 8.18, 36.15], [-1.82, 9.83, 35.27], [-2.09, 8.46, 33.56], [-3.19, 10.11, 32.72], [-3.46, 8.74, 30.98], [-1.84, 9.86, 30.34]], "relaxed_positions_A": [[-5.11, 8.68, 6.69], [5.11, 5.59, 6.68], [-0.0, 3.57, 7.54], [0.0, 0.0, 8.05], [3.56, 3.57, 8.04], [-3.56, 7.13, 8.85], [1.51, 5.08, 9.51], [-1.52, 9.18, 9.51], [-5.0, 8.57, 11.38], [5.0, 5.68, 11.38], [0.0, 3.56, 11.77], [0.0, 0.0, 12.7], [3.56, 3.56, 12.7], [-3.56, 7.12, 13.64], [1.44, 5.0, 14.03], [-1.44, 9.24, 14.03], [-5.0, 8.57, 16.01], [5.0, 5.68, 16.01], [0.0, 3.56, 16.4], [0.0, 0.0, 17.34], [3.56, 3.56, 17.34], [-3.56, 7.12, 18.28], [1.44, 5.0, 18.66], [-1.44, 9.24, 18.66], [-5.0, 8.57, 20.65], [5.0, 5.68, 20.65], [0.0, 3.56, 21.03], [0.0, 0.0, 21.97], [3.56, 3.56, 21.97], [-3.56, 7.12, 22.91], [1.45, 5.02, 23.26], [-1.45, 9.24, 23.25], [-4.94, 8.56, 25.36], [4.93, 5.78, 25.43], [-0.01, 3.56, 25.55], [-0.04, 0.14, 26.53], [-3.41, 10.63, 26.61], [-3.51, 7.21, 27.84], [1.52, 4.86, 27.72], [-1.26, 9.12, 27.6], [2.02, 8.68, 6.69], [-2.01, 5.59, 6.68], [-0.0, 10.69, 7.54], [0.0, 7.13, 8.05], [-3.56, 3.57, 8.04], [3.56, 7.13, 8.85], [1.51, 12.2, 9.51], [-1.52, 2.05, 9.51], [2.12, 8.57, 11.38], [-2.12, 5.68, 11.38], [0.0, 10.69, 11.77], [0.0, 7.12, 12.7], [3.56, 10.69, 12.7], [3.56, 7.12, 13.64], [1.44, 12.13, 14.03], [-1.44, 2.12, 14.03], [2.12, 8.57, 16.01], [-2.12, 5.68, 16.01], [0.0, 10.69, 16.4], [0.0, 7.12, 17.34], [3.56, 10.69, 17.34], [3.56, 7.12, 18.28], [1.44, 12.13, 18.66], [-1.44, 2.12, 18.66], [2.12, 8.57, 20.65], [-2.12, 5.68, 20.65], [0.0, 10.69, 21.03], [0.0, 7.12, 21.97], [3.56, 10.69, 21.97], [3.56, 7.12, 22.91], [1.46, 12.15, 23.23], [-1.45, 2.11, 23.25], [2.14, 8.53, 25.34], [-2.17, 5.76, 25.37], [-0.02, 10.74, 25.51], [0.12, 6.93, 26.51], [3.49, 10.74, 26.43], [3.45, 7.17, 27.87], [1.47, 12.25, 27.58], [-1.58, 2.24, 27.68], [4.22, 4.33, 41.36], [3.12, 5.97, 40.46], [2.85, 4.6, 38.77], [1.75, 6.25, 37.89], [4.21, 4.33, 36.19], [3.12, 5.97, 35.31], [2.83, 4.61, 33.58], [1.75, 6.25, 32.7], [1.47, 4.88, 30.87], [3.16, 6.04, 30.18], [2.02, 7.62, 41.36], [0.93, 9.26, 40.46], [0.65, 7.89, 38.77], [-0.44, 9.53, 37.89], [2.02, 7.62, 36.19], [0.92, 9.26, 35.31], [0.65, 7.89, 33.59], [-0.45, 9.54, 32.73], [-0.73, 8.17, 30.94], [0.92, 9.26, 30.34], [4.76, 7.07, 41.36], [3.67, 8.71, 40.46], [3.39, 7.34, 38.77], [2.3, 8.99, 37.89], [4.76, 7.07, 36.19], [3.66, 8.72, 35.31], [3.39, 7.35, 33.6], [2.3, 8.99, 32.72], [2.0, 7.62, 31.01], [3.63, 8.65, 30.2], [-0.17, 10.91, 41.36], [-1.26, 12.55, 40.46], [-1.54, 11.18, 38.77], [4.49, 5.7, 37.89], [-0.17, 10.91, 36.19], [-1.27, 12.55, 35.31], [-1.54, 11.18, 33.6], [4.48, 5.7, 32.72], [4.21, 4.34, 30.98], [-1.26, 12.56, 30.33], [2.57, 10.36, 41.36], [1.48, 12.0, 40.46], [1.2, 10.63, 38.77], [0.11, 12.28, 37.89], [2.57, 10.36, 36.19], [1.47, 12.0, 35.31], [1.2, 10.63, 33.6], [0.1, 12.28, 32.73], [-0.18, 10.91, 31.01], [1.48, 11.98, 30.39], [-1.81, 2.69, 41.36], [-2.91, 4.33, 40.46], [3.94, 10.08, 38.77], [-4.28, 4.6, 37.89], [-1.81, 2.69, 36.19], [-2.91, 4.33, 35.31], [3.94, 10.08, 33.59], [-4.28, 4.6, 32.73], [2.58, 10.35, 30.97], [-2.93, 4.35, 30.29], [0.93, 2.14, 41.36], [-0.17, 3.78, 40.46], [-0.44, 2.41, 38.77], [-1.54, 4.05, 37.89], [0.93, 2.14, 36.19], [-0.17, 3.78, 35.31], [-0.45, 2.42, 33.58], [-1.54, 4.06, 32.7], [-1.82, 2.69, 30.89], [-0.18, 3.78, 30.35], [0.38, 13.65, 41.36], [-0.72, 1.04, 40.46], [6.13, 6.8, 38.77], [5.04, 8.44, 37.89], [0.38, 13.65, 36.19], [-0.72, 1.04, 35.31], [6.13, 6.8, 33.6], [5.03, 8.45, 32.71], [4.78, 7.07, 31.02], [-0.7, 1.01, 30.34], [-4.01, 5.97, 41.36], [-5.1, 7.62, 40.46], [-5.37, 6.25, 38.77], [0.65, 0.77, 37.89], [-4.01, 5.97, 36.19], [-5.1, 7.62, 35.31], [-5.38, 6.25, 33.6], [0.66, 0.77, 32.71], [0.38, 13.64, 30.98], [-5.06, 7.6, 30.2], [-1.27, 5.43, 41.36], [-2.36, 7.07, 40.46], [-2.63, 5.7, 38.77], [-3.73, 7.34, 37.89], [-1.27, 5.43, 36.19], [-2.36, 7.07, 35.31], [-2.63, 5.7, 33.59], [-3.73, 7.34, 32.72], [-4.01, 5.96, 31.02], [-2.42, 7.07, 30.16], [1.48, 4.88, 41.36], [0.38, 6.52, 40.46], [0.11, 5.15, 38.77], [-0.99, 6.79, 37.89], [1.47, 4.88, 36.19], [0.38, 6.52, 35.31], [0.1, 5.15, 33.58], [-1.0, 6.8, 32.69], [-1.27, 5.42, 30.96], [0.36, 6.55, 30.3], [-3.46, 8.71, 41.36], [2.57, 3.23, 40.46], [-4.83, 8.99, 38.77], [1.2, 3.51, 37.89], [-3.46, 8.71, 36.19], [2.57, 3.23, 35.31], [-4.83, 8.99, 33.59], [1.2, 3.51, 32.7], [0.93, 2.14, 30.97], [2.59, 3.2, 30.31], [-0.72, 8.17, 41.36], [-1.81, 9.81, 40.46], [-2.09, 8.44, 38.77], [-3.18, 10.08, 37.89], [-0.72, 8.17, 36.19], [-1.82, 9.81, 35.31], [-2.09, 8.44, 33.59], [-3.19, 10.09, 32.74], [-3.46, 8.73, 31.01], [-1.83, 9.85, 30.39]], "largest_force_eV_per_A": 0.07}, "notes_on_the_results": {"warnings": ["The Fermi level has reached r²SCAN's own valence band, whose carriers hold it back, so the barriers are less sure. The edges are read just behind the relaxed atoms."]}, "run_times": ["structure search with the learned potential PET-MAD and D3 (210 atoms): 246 s on 16 vCPUs (Intel Xeon).", "r²SCAN+rVV10 potentials and edges of a bulk crystal in our DFT code (8 atoms): 6 s on 16 vCPUs (AMD EPYC).", "HSE06 band edges of a bulk crystal in our DFT code (8 atoms): 19 s on 16 vCPUs (AMD EPYC).", "r²SCAN+rVV10 relaxation of a slab in our DFT code, 3 runs (80 to 210 atoms): 53 to 890 s each on 16 vCPUs (AMD EPYC, Intel Xeon).", "r²SCAN+rVV10 single point of a slab in our DFT code (210 atoms): 491 s on 60 vCPUs (Intel Xeon).", "r²SCAN+rVV10 single point of a slab in our DFT code, 2 runs (80 to 130 atoms): 51 to 99 s each on 16 vCPUs (AMD EPYC)."]}